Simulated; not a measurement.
{"formula": "CaNb4O11", "space_group": "P6_322", "property": "effective masses", "method": {"name": "r²SCAN without spin–orbit coupling or phonons, as the bare bands' conductivity masses, averaged over each edge's carriers at 300 K", "program": "The DFT code and BoltzTraP2 26.3.1", "known_error": "In our tests against HSE06 with spin–orbit coupling, r²SCAN's mean masses were 8% off for the electrons of 12 semiconductors and 13% off for the holes of nine, which were mostly too light."}, "notes": ["A carrier's mass is the harmonic mean over directions.", "The distance to the next band is the least at one k-point, among the states within 0.1 eV of the edge.", "Coordinates of k are in the reciprocal axes of the conventional cell.", "The remaining notes are on the crystal's structure and ground state.", "In a wide-gap oxide of Ti, V, Nb, Ta, Mo or W, the gap in r²SCAN is typically 0 to 15% below the measured edge of absorption, by our tests."], "structure": {"cell": {"a": 6.235, "c": 12.281}, "sites": [["Ca", "2c", "1/3", "2/3", 0.25], ["Nb", "2d", "1/3", "2/3", 0.75], ["Nb", "6g", 0.6426, 0, 0], ["O", "4f", "1/3", "2/3", 0.0345], ["O", "6g", 0.2436, 0, 0], ["O", "12i", 0.0546, 0.4368, 0.6553]], "relaxed_in": "r²SCAN", "starting_structure": "a guess, made by putting other elements into another crystal's structure, and relaxing or resizing it with learned potentials"}, "values": {"electron_mass_mₑ": 2.9, "electron_masses_by_direction_mₑ": {"in the ab plane": 15, "along c": 1.1}, "electron_density_of_states_mass_mₑ": 11, "effective_density_of_conduction_states_at_300_K_per_cm3": 9.3e+20, "conduction_bottom_at": "near k = (0.32, 0.32, 0.2)", "distance_to_the_next_conduction_band_eV": 0.0, "hole_mass_mₑ": 2.9, "hole_masses_by_direction_mₑ": {"in the ab plane": 2.2, "along c": 8.1}, "hole_density_of_states_mass_mₑ": 3.6, "effective_density_of_valence_states_at_300_K_per_cm3": 1.7e+20, "valence_top_at": "A", "distance_to_the_next_valence_band_eV": 0.0}, "ground_state": {"method": "r²SCAN", "program": "dft", "energy_above_hull_meV_per_atom": 2, "magnetic_order": "none"}, "notes_on_the_results": {"notes": ["Two bands meet at the valence top."]}, "run_times": {"this_property": ["r²SCAN single point with band energies, 6 runs (32 atoms, 32 k-points): from 13 s (bands at 24 k-points) to 1.7 min (bands at 320 k-points) on 16 vCPUs (AMD EPYC), summing to 6.3 min.", "r²SCAN single point with band energies (32 atoms, 32 k-points, bands at 1 k-point): 15 s on 4 vCPUs (AMD EPYC).", "BoltzTraP2, band interpolation and Boltzmann transport (32 atoms, 12 bands, 607 irreducible k-points): 25 s on 4 vCPUs (Intel Xeon).", "Together these used 1.7 vCPU-hours."]}}